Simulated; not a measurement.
{"formula": "Cm2CCl2", "space_group": "P-3m1", "property": "magnetic ground state among collinear orders", "method": {"name": "r²SCAN+rVV10", "program": "dft", "known_error": "On compounds of Ce, Yb and the actinides in our tests, it told rightly whether a magnet has a net moment or is an antiferromagnet in 29 of 41, and gave moments to 30 of 43 that have no magnetic order."}, "notes": ["The moments are spins alone, and a site's is that within a sphere whose radius is about 0.4 of its atom's shortest bond.", "The values with spin–orbit coupling rest on a further run, with no atom moved and the spins started along c. All the others leave it out.", "The polarisation is averaged over about 0.1 eV.", "Nearly all the compounds of Cm from which the hull is built are copies of like elements' compounds, so a missing competing phase is likelier than usual.", "Without a U, r²SCAN+rVV10 can turn an insulating oxide or halide with moments into a metal."], "caution": "Some of these results are doubtful; see the notes after them.", "structure": {"cell": {"a": 3.781, "c": 9.284}, "sites": [["Cm", "2d", "1/3", "2/3", 0.1492], ["C", "1a", 0, 0, 0], ["Cl", "2d", "1/3", "2/3", 0.6586]], "relaxed_in": "r²SCAN+rVV10", "starting_structure": "a guess, made by putting other elements into a known structure and scaling its cell"}, "values": {"magnetic_order": "ferromagnetic", "kind_of_order_is_decided_in_this_method": false, "net_moment_μB_per_formula_unit": 14.0, "magnetisation_T": 1.42, "site_moments_μB": {"Cm": 6.59, "C": -0.23}, "spin_polarisation_at_fermi_level_percent": 100, "whole_band_gap_of_the_insulating_spin_eV": 1.51, "with_spin_orbit": {"sizes_of_spin_moments_μB": {"Cm": 6.4, "C": 0.25}, "net_spin_moment_μB_per_formula_unit": 13.66}, "without_it_on_the_same_k_points": {"sizes_of_spin_moments_μB": {"Cm": 6.59, "C": 0.22}, "net_spin_moment_μB_per_formula_unit": 14.0}, "list_of_orders": [{"order": "parallel spins", "energy_meV_per_magnetic_atom": 0}, {"order": "spins opposed in none of the Cm–Cm pairs at 3.53 Å and all at 6.87 Å", "energy_meV_per_magnetic_atom": 0.0}, {"order": "spins opposed in 1/6 of the Cm–Cm pairs at 3.53 Å and 1/3 at 6.87 Å", "energy_meV_per_magnetic_atom": 12.7}, {"order": "spins opposed in 1/3 of the Cm–Cm pairs at 3.53 Å and 1/3 at 6.87 Å", "energy_meV_per_magnetic_atom": 23}, {"order": "spins opposed in all of the Cm–Cm pairs at 3.53 Å and all at 6.87 Å", "energy_meV_per_magnetic_atom": 33}]}, "ground_state": {"method": "r²SCAN+rVV10", "program": "dft", "energy_above_hull_meV_per_atom": 34}, "notes_on_the_results": {"notes": ["By their coarse meshes of k-points, the list's energies can be several meV off.", "The magnetic order is undecided, since the lowest states are too close to rank with confidence. One of them has opposed spins and no net moment, and the values are for another.", "This is the lowest state found from 15 collinear starts. The list's distances and energies, per Cm, are from rougher runs with fewer k-points, on the structure relaxed from parallel spins. With the two compared states relaxed and with the full k-points, the best other state lies within 0.1 meV per Cm of it. The list leaves out further states, from +23 up.", "It is a half-metal, with its gap in the minority spin.", "r²SCAN+rVV10 can choose the wrong magnetic order in a metal."]}}